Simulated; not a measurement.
{"material": "amorphous Ge₂₄Sb₂₃Te₅₃", "family": "chalcogenide glasses", "design": {"Ge": 24, "As": 0, "Sb": 23, "Si": 0, "Ga": 0, "chalcogens": {"Te": 100}}, "nominal_atomic_percent": {"Ge": 24, "Sb": 23, "Te": 53.0}, "method": "One small cell of this glass, which a learned potential quenched from the melt. r²SCAN-D3 in the DFT code relaxed the atoms without spin, in a cell whose volume the potential had set, and HSE06 was run on the result. A gap lies between a cell's highest filled and lowest empty levels at Γ. The gap without tail states leaves about four orbitals per hundred atoms out of each band. The formation energy is from the elements' crystals, with no correction. The quench is many orders of magnitude faster than any real melt's, and the glass has no hydrogen or pores, so a deposited film may be denser or lighter. This composition may crystallise or unmix when it is really melted. In tests r²SCAN-D3 lowered the potential's resting cells by 20 to 75 meV/atom, so the potential's structures are approximate.", "check_against_measurements": "None of these values has been checked against measurements.", "atoms_in_the_cell": {"Ge": 19, "Sb": 18, "Te": 42}, "shows_crystalline_order": false, "formation_energy_ev_per_atom": 0.02, "r2scan_gap_ev": 0.417, "r2scan_gap_without_tail_states_ev": 0.959, "hse06_gap_ev": 0.57, "hse06_gap_without_tail_states_ev": 1.214, "relaxation": {"converged": true, "steps": 35, "energy_change_ev": -3.636, "largest_force_left_ev_per_angstrom": 0.04}, "structure_from_the_learned_potential": {"cubic_cell_side_angstrom": 13.678, "positions_angstrom": {"Ge": [[8.888, 7.974, 0.028], [11.671, 3.674, 8.271], [3.035, 7.262, 2.273], [7.82, 3.989, 1.109], [1.498, 5.742, 5.923], [4.78, 2.182, 12.716], [4.451, 2.732, 9.176], [11.462, 11.502, 8.725], [4.94, 6.604, 0.752], [10.658, 13.069, 6.735], [8.481, 10.853, 4.545], [9.988, 13.659, 13.29], [3.306, 12.337, 9.411], [2.418, 2.117, 7.431], [8.66, 5.188, 6.32], [4.42, 11.219, 1.964], [9.183, 2.706, 5.02], [5.404, 4.135, 4.292], [13.185, 0.206, 10.834]], "Sb": [[1.362, 3.383, 1.195], [3.041, 9.687, 5.497], [13.217, 2.189, 4.669], [7.802, 9.68, 8.439], [10.95, 8.131, 6.008], [1.07, 4.086, 12.043], [2.382, 0.395, 0.186], [3.787, 6.926, 4.902], [10.581, 8.925, 8.827], [7.916, 2.279, 10.737], [11.483, 5.68, 0.487], [12.709, 8.047, 12.598], [11.984, 1.446, 0.742], [5.441, 9.339, 11.388], [1.514, 8.177, 9.22], [1.738, 9.881, 12.834], [5.092, 6.731, 7.622], [0.815, 12.217, 6.333]], "Te": [[5.758, 4.207, 11.144], [11.282, 10.698, 4.889], [3.908, 11.907, 12.603], [12.155, 4.714, 5.79], [6.975, 5.987, 2.85], [12.143, 2.895, 11.94], [10.35, 9.493, 11.997], [7.519, 11.318, 10.811], [6.463, 9.035, 0.438], [2.555, 5.519, 8.477], [8.021, 12.304, 6.749], [7.094, 7.308, 10.131], [2.269, 1.722, 10.94], [0.715, 5.987, 2.242], [6.189, 4.14, 7.005], [4.188, 3.737, 1.206], [0.7, 13.083, 3.504], [7.562, 1.136, 13.341], [3.127, 7.362, 12.208], [10.24, 3.55, 2.281], [13.451, 1.143, 7.343], [8.038, 12.844, 2.72], [5.562, 10.118, 4.189], [10.793, 0.583, 4.164], [6.029, 0.594, 9.445], [10.425, 7.695, 2.145], [7.912, 7.807, 5.855], [0.412, 11.44, 9.499], [3.428, 13.624, 3.043], [6.775, 1.772, 4.266], [9.643, 1.888, 7.674], [2.068, 9.753, 2.097], [8.915, 5.482, 12.684], [9.667, 11.452, 0.941], [9.528, 5.336, 8.842], [2.563, 3.203, 4.958], [0.358, 8.4, 6.596], [3.441, 13.342, 6.766], [13.547, 12.697, 13.318], [12.838, 6.691, 10.149], [10.454, 13.195, 10.627], [4.14, 9.862, 8.278]]}}, "structure_relaxed_by_dft": {"cubic_cell_side_angstrom": 13.678, "positions_angstrom": {"Ge": [[9.003, 7.94, 13.672], [11.96, 3.723, 7.873], [3.257, 7.137, 2.318], [7.142, 3.306, 1.624], [1.48, 5.576, 5.902], [4.614, 2.176, 12.793], [4.352, 3.15, 9.337], [11.546, 11.564, 6.948], [5.123, 6.343, 0.693], [10.078, 13.545, 6.715], [8.18, 10.99, 4.495], [10.012, 13.62, 13.243], [3.51, 12.2, 9.362], [2.701, 1.754, 7.446], [8.536, 5.222, 5.999], [4.481, 11.232, 2.105], [9.662, 3.075, 4.686], [5.172, 4.27, 4.368], [13.404, 0.037, 10.996]], "Sb": [[1.224, 3.302, 1.467], [3.048, 9.701, 5.639], [13.392, 1.575, 4.613], [7.78, 10.068, 8.343], [10.847, 7.936, 6.418], [0.85, 4.221, 12.343], [2.478, 0.14, 0.454], [3.699, 6.934, 5.011], [10.669, 9.724, 8.634], [7.871, 2.41, 10.893], [11.679, 5.872, 0.485], [12.728, 8.116, 12.6], [11.744, 1.644, 0.792], [5.718, 9.335, 11.477], [1.396, 8.03, 9.241], [1.746, 10.033, 12.856], [5.427, 6.865, 7.559], [0.547, 11.856, 6.828]], "Te": [[5.853, 4.307, 11.563], [11.262, 10.836, 4.402], [3.954, 11.942, 12.569], [12.174, 4.288, 5.207], [6.909, 5.885, 2.7], [12.038, 2.939, 11.897], [10.384, 9.579, 12.145], [7.41, 11.527, 10.743], [6.636, 8.945, 0.528], [2.585, 5.539, 8.494], [7.6, 12.647, 6.584], [7.315, 7.52, 10.003], [2.415, 2.161, 11.16], [0.856, 5.952, 2.431], [6.248, 4.177, 6.967], [4.014, 3.645, 1.335], [0.181, 12.201, 3.806], [7.57, 0.822, 13.232], [2.904, 7.645, 11.994], [9.86, 3.57, 2.002], [13.666, 0.972, 7.477], [7.826, 12.818, 2.593], [5.571, 9.913, 4.206], [10.656, 0.583, 4.22], [5.924, 0.933, 9.495], [10.406, 7.744, 2.198], [7.687, 7.756, 5.896], [0.807, 11.403, 9.862], [3.176, 13.331, 3.235], [6.814, 2.09, 4.052], [9.705, 2.197, 7.804], [2.126, 9.557, 2.135], [9.315, 5.595, 12.601], [9.789, 11.497, 1.087], [10.008, 5.752, 8.206], [2.556, 3.007, 5.113], [0.155, 8.313, 6.46], [3.671, 13.043, 6.67], [13.56, 12.775, 13.67], [12.771, 6.634, 10.234], [10.764, 13.029, 10.826], [4.153, 9.681, 8.334]]}}, "run_times": ["a learned potential's quench at 0.5 K/ps in LAMMPS, 4 melts to a run, 4 runs (400 atoms): 7,332 to 8,342 s each on 4 vCPUs (AMD EPYC).", "a learned potential's quench of 6 small cells in LAMMPS (79 atoms): 287 s on 4 vCPUs (AMD EPYC).", "r²SCAN-D3 relaxation, 6 runs (78 to 79 atoms): 100 to 502 s each on 16 vCPUs (AMD EPYC, Intel Xeon).", "r²SCAN-D3 single point, 6 runs (78 to 79 atoms): 10 to 13 s each on 16 vCPUs (AMD EPYC).", "HSE06 single point, 6 runs (78 to 79 atoms): 34 to 54 s each on 16 vCPUs (AMD EPYC, Intel Xeon)."]}